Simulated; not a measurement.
{"formula": "Zr3Mn", "space_group": "Immm", "property": "magnetic ground state among collinear orders", "method": {"name": "r²SCAN", "program": "dft", "known_error": "On metals of V to Ni other than oxides and halides in our tests, it told rightly whether a magnet has a net moment or is an antiferromagnet in 82 of 96, made strong magnets' net moments 14% too large on average, and gave moments to 13 of 22 that have no magnetic order. Its competing phases and elements may have used any of our builds. Put on one zero, their energies agreed within 0.13 meV per atom in nine of ten, but about one magnetic run in fifty ended in another state."}, "notes": ["The moments are spins alone, and a site's is that within a sphere whose radius is about 0.4 of its atom's shortest bond.", "A label such as Zr1 counts that element's sites, in the structure's order.", "Plain r²SCAN's moments in the antiferromagnetic metals that we tested were about right where the measured ones are large, but 1 to 2 μB too high where those are about 2 μB or less. Plain r²SCAN also gives moments, small or large, to many metals that have no magnetic order."], "caution": "Some of these results are doubtful; see the notes after them.", "structure": {"cell": {"a": 4.271, "b": 4.402, "c": 9.102}, "sites": [["Zr", "2a", 0, 0, 0], ["Zr", "4j", 0.5, 0, 0.2552], ["Mn", "2c", 0.5, 0.5, 0]], "relaxed_in": "r²SCAN", "starting_structure": "a guess, made by putting other elements into a known structure and scaling its cell"}, "values": {"magnetic_order": "antiferromagnetic", "kind_of_order_is_decided_in_this_method": true, "net_moment_μB_per_formula_unit": 0.0, "site_moments_μB": {"Zr1": [0.41, -0.41], "Zr2": [0.05, -0.05], "Mn": [4.11, -4.11]}, "list_of_orders": [{"order": "spins opposed in none of the Mn–Mn pairs at 3.66 Å, all at 4.72 Å and half at 5.70 Å", "energy_meV_per_magnetic_atom": -27}, {"order": "the ground state's order (spins opposed in none of the Mn–Mn pairs at 3.66 Å, none at 4.72 Å and all at 5.70 Å)", "energy_meV_per_magnetic_atom": -26}, {"order": "spins opposed in half of the Mn–Mn pairs at 3.66 Å, none at 4.72 Å and 3/4 at 5.70 Å", "energy_meV_per_magnetic_atom": -16.8}, {"order": "parallel spins", "energy_meV_per_magnetic_atom": 0}, {"order": "spins opposed in all of the Mn–Mn pairs at 3.66 Å, none at 4.72 Å and half at 5.70 Å", "energy_meV_per_magnetic_atom": 10.2}]}, "ground_state": {"method": "r²SCAN", "program": "dft", "energy_above_hull_meV_per_atom": 107}, "notes_on_the_results": {"notes": ["By their coarse meshes of k-points, the list's energies can be several meV off.", "The crystal's relaxation moved far from the starting structure.", "Another structure of this formula, one built by analogy with a form of Zr₃Fe, in space group Cmcm, lies 29 meV per atom below the crystal.", "Spins are parallel out to 4.40 Å, and opposed in all of the Mn–Mn pairs at 5.49 Å and in none at 6.13 Å. The spins form alternating (001) layers, 4.6 Å apart.", "This is the lowest state found from 23 collinear starts. The list's distances and energies, per Mn, are from rougher runs with fewer k-points, on one structure from earlier in the search, far from the final one. With the two compared states relaxed and with the full k-points, this state lies 136 meV per Mn below parallel spins. The order that is lowest in the list ends 126 meV per Mn above this one. The list leaves out further states, from +99 up.", "This order ends lower than in the list, after a relaxation that strains the crystal by up to 15.5% and shifts atoms by up to 0.09 Å.", "A start with parallel spins that is relaxed from this order's structure ends 106 meV per Mn above it. So the larger difference holds a change of structure, and isn't only a coupling of the spins."]}}